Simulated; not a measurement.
{"property": "segregation of a dopant, solute or vacancy to a planar fault", "host": "AlN", "host_structure": "wurtzite", "fault": "I1 stacking fault on (0 0 0 1)", "guest": "S on a site of N, at a charge of +1", "series": ["Guests on sites of N at the I1 stacking fault on (0 0 0 1) in wurtzite AlN"], "definition": "A segregation energy is that of the cell with the guest at a site, less that with it at the reference, 13.4 Å from the fault's middle. A negative one means that the fault binds the guest. The cell has a uniform background of opposite charge, and no free carriers. The record is for this charge alone, which needn't be the stable one. The fault is polar: in r²SCAN an electron's potential energy steps by −0.291 eV across it, as the height rises towards the cation face. So a positive guest lies 0.291 eV higher anywhere above the fault, until free carriers screen the step. Its energies are shifted to count from the crystal on the other side, with the repeated cell's own field taken out. Every method takes r²SCAN's step, so they agree more than they otherwise would.", "method": "r²SCAN in our DFT code, with plane waves and PAW, in a fixed periodic cell of 264 sites, in which the faults lie 27 Å apart and the guest 10.8 Å from its images. The learned potential PET-MAD, which knows no charge, relaxed 24 starts, with the guest or its neighbours pushed off each site. r²SCAN relaxed every atom, from each ideal site, shaken and without symmetry. The plane waves faded out smoothly about a cutoff of 510 eV, with Gaussian smearing of 0.01 eV, and energies are taken to zero width. The k-mesh was 2×2×1, shifted off Γ. Our DFT code's search for lower electronic states ran on each final structure, and included magnetic ones. HSE06 and PBEsol repeated the main sites as single points on r²SCAN's structures, at 480 and 480 eV. The structures were scaled by 1.002 for PBEsol, which brings the pure host to that functional's own volume. As one of a random few per cent, r²SCAN's single points were repeated in VASP 6.6.1, at 520 eV and from our DFT code's moments. There is no spin–orbit coupling, and no vibration or temperature. Neighbours are listed out to 2.30 Å, or to 1.22 times the nearest one's distance if that is more.", "known_errors": "No segregation energy has been checked against a measurement. Wider or longer cells moved ten guests' energies by 0.003 eV (3%) on average, and at most by 0.019. A search with about three times the starts, and harder shakes, changed one of 32 cases drawn at random by over 0.01 eV: an interstitial H, by 0.08. None of those guests had a lone pair.", "segregation_energy_on_the_site_nearest_the_fault's_middle_eV": {"r2SCAN": 0.016, "HSE06": 0.007, "PBEsol": 0.028, "r2SCAN in VASP": 0.016}, "agreement": "A method is within 0.01 of zero, so the sign is unsure. They span 0.021, or 125% of their mean size.", "lowest_site_near_the_fault": {"height_ang": -1.55, "segregation_energy_eV": {"r2SCAN": -0.029, "HSE06": -0.031, "PBEsol": -0.018, "r2SCAN in VASP": -0.026}}, "sites": [{"height_ang": 0.95, "segregation_energy_eV": {"r2SCAN": 0.016, "HSE06": 0.007, "PBEsol": 0.028, "r2SCAN in VASP": 0.016}, "r2SCAN": {"without_the_guest": {"stacking": "cubic", "neighbours_ang": "3 Al at 1.893, 1 Al at 1.911", "bader_charge_e": -2.5}, "neighbours_ang": "3 Al at 2.211, 1 Al at 2.270", "move_off_the_site_ang": 0.09, "bader_charge_e": -1.74, "gap_on_a_mesh_that_misses_the_band_edges_eV": 4.69}}, {"height_ang": -1.55, "segregation_energy_eV": {"r2SCAN": -0.029, "HSE06": -0.031, "PBEsol": -0.018, "r2SCAN in VASP": -0.026}, "r2SCAN": {"without_the_guest": {"stacking": "hexagonal", "neighbours_ang": "3 Al at 1.889, 1 Al at 1.899", "bader_charge_e": -2.5}, "neighbours_ang": "3 Al at 2.204, 1 Al at 2.266", "move_off_the_site_ang": 0.06, "bader_charge_e": -1.74, "gap_on_a_mesh_that_misses_the_band_edges_eV": 4.64}}, {"height_ang": 3.45, "segregation_energy_eV": {"r2SCAN": 0.389}, "r2SCAN": {"without_the_guest": {"stacking": "hexagonal", "neighbours_ang": "3 Al at 1.889, 1 Al at 1.898", "bader_charge_e": -2.5}, "neighbours_ang": "3 Al at 2.206, 1 Al at 2.226", "move_off_the_site_ang": 0.03, "bader_charge_e": -1.75, "gap_on_a_mesh_that_misses_the_band_edges_eV": 4.82}}, {"height_ang": -4.04, "segregation_energy_eV": {"r2SCAN": 0.004}, "r2SCAN": {"without_the_guest": {"stacking": "hexagonal", "neighbours_ang": "3 Al at 1.889, 1 Al at 1.898", "bader_charge_e": -2.5}, "neighbours_ang": "3 Al at 2.207, 1 Al at 2.264", "move_off_the_site_ang": 0.08, "bader_charge_e": -1.74, "gap_on_a_mesh_that_misses_the_band_edges_eV": 5.03}}, {"height_ang": -11.52, "segregation_energy_eV": {"r2SCAN": 0.0}, "r2SCAN": {"without_the_guest": {"stacking": "hexagonal", "neighbours_ang": "3 Al at 1.889, 1 Al at 1.898", "bader_charge_e": -2.5}, "neighbours_ang": "3 Al at 2.207, 1 Al at 2.264", "move_off_the_site_ang": 0.07, "bader_charge_e": -1.74, "gap_on_a_mesh_that_misses_the_band_edges_eV": 5.22}}, {"height_ang": 13.41, "role": "the reference", "stands_at_eV": 0.292, "r2SCAN": {"without_the_guest": {"stacking": "hexagonal", "neighbours_ang": "3 Al at 1.889, 1 Al at 1.898", "bader_charge_e": -2.5}, "neighbours_ang": "3 Al at 2.207, 1 Al at 2.263", "move_off_the_site_ang": 0.07, "bader_charge_e": -1.74, "gap_on_a_mesh_that_misses_the_band_edges_eV": 5.17}}], "clean_fault_r2SCAN": {"energy_mJ_per_m2": 105, "expansion_along_the_normal_ang": 0.036, "volume_for_each_site_ang3": 10.42}, "perfect_crystal_r2SCAN": {"space_group": "P6_3mc (186)", "unstrained_cell_to_which_the_indices_refer": {"a_ang": 3.107, "b_ang": 3.107, "c_ang": 4.979, "alpha": 90.0, "beta": 90.0, "gamma": 120.0}, "bulk_modulus_at_fixed_shape_and_sites_GPa": 211, "unstrained_gap_eV": 4.91}, "structures_r2SCAN": {"about": "The atoms are those nearest the guest, in Å from it, with z along the fault's normal.", "cell_ang": [[9.321, -5.382, 0.0], [0.0, 10.763, 0.0], [-1.554, 0.897, 27.42]], "at_a_height_of_0.95_ang": ["S 0.000 0.000 0.000", "Al -1.792 1.035 0.778", "Al 1.792 1.035 0.778", "Al 0.000 -2.070 0.778", "Al 0.000 0.000 -2.270", "N 0.000 1.840 -2.487", "N -1.594 -0.920 -2.487", "N 1.594 -0.920 -2.487", "N 1.581 2.737 0.078", "N 3.160 0.001 0.078", "N -1.580 -2.738 0.078", "N 1.580 -2.738 0.078", "N -3.160 0.001 0.078", "N -1.581 2.737 0.078", "Al 0.000 0.000 3.179", "N -1.580 0.912 2.621", "N 1.580 0.912 2.621", "N 0.000 -1.824 2.621"], "at_the_reference": ["S 0.000 0.000 0.000", "Al -1.793 -1.035 0.763", "Al 0.000 2.071 0.763", "Al 1.793 -1.035 0.763", "Al 0.000 0.000 -2.263", "N -1.592 -0.919 -2.498", "N 1.592 -0.919 -2.498", "N 0.000 1.838 -2.498", "N 1.572 2.739 0.061", "N 3.158 -0.007 0.061", "N -1.585 -2.731 0.061", "N 1.585 -2.731 0.061", "N -3.158 -0.007 0.061", "N -1.572 2.739 0.061", "Al 0.000 0.000 3.160", "N 0.000 1.824 2.602", "N -1.580 -0.912 2.602", "N 1.580 -0.912 2.602"]}, "run_times": ["r²SCAN relaxation of the perfect crystal, in our DFT code (4 atoms): 10 s on 8 vCPUs (AMD EPYC).", "r²SCAN relaxation of a fault, with single points of it and of the perfect crystal, in our DFT code, 2 runs (22 to 38 atoms): 43 to 101 s each on 16 vCPUs (AMD EPYC).", "a search of a guest's sites and forms on the learned potential PET-MAD (264 atoms): 195 s on 16 vCPUs (AMD EPYC).", "r²SCAN runs of the wide cell without a guest, in our DFT code, 2 runs (264 atoms): 12 to 72 s each on 16 vCPUs (AMD EPYC).", "r²SCAN relaxation and single point of a guest at one site, in our DFT code, 6 runs (264 atoms): 179 to 223 s each on 16 vCPUs (AMD EPYC).", "HSE06 single points on r²SCAN's structures, in our DFT code (264 atoms): 2,335 s on 32 vCPUs (Intel Xeon).", "PBEsol search for the perfect crystal's volume, in our DFT code (4 atoms): 4 s on 8 vCPUs (AMD EPYC).", "PBEsol single points on r²SCAN's structures, in our DFT code, 3 runs (264 atoms): 160 to 180 s each on 16 vCPUs (AMD EPYC 9755, Intel Xeon 6975P-C)."]}